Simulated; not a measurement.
{"series": "Selective deposition: each precursor on a layer of SiMe₂(C₂H₄CF₃)(NMe₂) [(dimethylamino)dimethyl(3,3,3-trifluoropropyl)silane] on bare Ru(0001)", "what_changes": "the precursor", "about": "These values are gathered from the members' own records, and the series may have further members that aren't given here. A pair of members is compared in the methods that have both. The methods disagree on it if two put it in opposite orders, each by more than any stated margin, and it's otherwise too close to tell if one is within that margin. Signs are counted likewise. A percentage is null where the mean size is within the margin. Agreement between methods doesn't show that they're right.", "quantities": [{"quantity": "the whole precursor's adsorption energy on the layer with one molecule missing, in eV", "methods_and_checks": ["Plane-wave PAW DFT on slabs in the DFT code. Learned potentials proposed the structures, r²SCAN+rVV10 converged them, and any other method is a single point on those. Energies have no zero-point terms. Each member has the fastest of its searched reactions, by transition-state theory at 250 °C and 10 Pa, so the sort can change along the series. A product can fall back until its by-product leaves, or until a further step uses it up, which is assumed to take a second. An H atom that splits off an arriving molecule on a metal is assumed not to return. The layer is one packing in a small periodic cell, on an ideal slab, and a missing molecule repeats in every cell. A real layer has a range of gaps, and boundaries and dirt, and can spread aside to make room. A co-reactant can also change it, as by hydrolysing a silane's remaining ligands. So these numbers don't say whether a real film grows. No barrier in a layer has been checked against a measurement. Forty cases on layers were searched again, from another seed and with twice the effort. In r²SCAN+rVV10, 76 bound states moved by 0.06 eV on average (5% of the binding), and three were lower by 0.2 to 0.9 eV. 126 reactions' tops moved by 0.15 eV (13% of their mean distance from the gas's level): 12 were lower by 0.2 to 1.3 eV, and 14 higher by 0.2 to 1.0. So the fastest rate at 250 °C moved over a hundredfold on 17 of 75 faces. Both searches share their potentials and their rules for sites, and can miss the same path. These are calculated steps on ideal slabs, and no forecast of whether or where a film grows, even where the methods agree. A rule that we built on such steps called 22 of 50 published cases of selective deposition rightly (44%), where always saying “no selectivity” gets 25."], "members": [{"member": "HfCl₄ [hafnium tetrachloride]", "r²SCAN+rVV10": -3.2, "rev-vdW-DF2": -2.68, "optB88-vdW": -2.74}, {"member": "Ru(EtCp)₂ [bis(ethylcyclopentadienyl)ruthenium]", "r²SCAN+rVV10": -1.74, "rev-vdW-DF2": -1.37, "optB88-vdW": -1.58}, {"member": "Ru(tmm)(CO)₃ [tricarbonyl(trimethylenemethane)ruthenium]", "r²SCAN+rVV10": -1.28, "rev-vdW-DF2": -0.96, "optB88-vdW": -1.1}], "agreement": {"margin": 0.1, "all methods": {"on_each_member's_sign": {"agree": 3, "disagree": 0}, "on_each_pair's_order": {"agree": 3, "disagree": 0}}, "rev-vdW-DF2 against r²SCAN+rVV10": {"on_each_member's_sign": {"agree": 3, "disagree": 0}, "on_each_pair's_order": {"agree": 3, "disagree": 0}, "mean_difference": 0.403, "mean_absolute_difference_as_percent_of_the_mean_size": 19.5, "mean_absolute_difference_in_changes_between_members_as_percent_of_their_mean_size": 10.4}, "optB88-vdW against r²SCAN+rVV10": {"on_each_member's_sign": {"agree": 3, "disagree": 0}, "on_each_pair's_order": {"agree": 3, "disagree": 0}, "mean_difference": 0.267, "mean_absolute_difference_as_percent_of_the_mean_size": 12.9, "mean_absolute_difference_in_changes_between_members_as_percent_of_their_mean_size": 15.6}}}, {"quantity": "the energy of the fastest reaction's top on the layer with one molecule missing, from the reactants, in eV", "methods_and_checks": ["Plane-wave PAW DFT on slabs in the DFT code. Learned potentials proposed the structures, r²SCAN+rVV10 converged them, and any other method is a single point on those. Energies have no zero-point terms. Each member has the fastest of its searched reactions, by transition-state theory at 250 °C and 10 Pa, so the sort can change along the series. A product can fall back until its by-product leaves, or until a further step uses it up, which is assumed to take a second. An H atom that splits off an arriving molecule on a metal is assumed not to return. The layer is one packing in a small periodic cell, on an ideal slab, and a missing molecule repeats in every cell. A real layer has a range of gaps, and boundaries and dirt, and can spread aside to make room. A co-reactant can also change it, as by hydrolysing a silane's remaining ligands. So these numbers don't say whether a real film grows. No barrier in a layer has been checked against a measurement. Forty cases on layers were searched again, from another seed and with twice the effort. In r²SCAN+rVV10, 76 bound states moved by 0.06 eV on average (5% of the binding), and three were lower by 0.2 to 0.9 eV. 126 reactions' tops moved by 0.15 eV (13% of their mean distance from the gas's level): 12 were lower by 0.2 to 1.3 eV, and 14 higher by 0.2 to 1.0. So the fastest rate at 250 °C moved over a hundredfold on 17 of 75 faces. Both searches share their potentials and their rules for sites, and can miss the same path. These are calculated steps on ideal slabs, and no forecast of whether or where a film grows, even where the methods agree. A rule that we built on such steps called 22 of 50 published cases of selective deposition rightly (44%), where always saying “no selectivity” gets 25."], "members": [{"member": "HfCl₄ [hafnium tetrachloride]", "note": "HfCl₄ → HfCl₃* + Cl*. Somewhere on its path inhibitors have moved across the face, with no barrier calculated for that.", "r²SCAN+rVV10": -2.79, "rev-vdW-DF2": -2.33, "optB88-vdW": -2.36}, {"member": "Ru(EtCp)₂ [bis(ethylcyclopentadienyl)ruthenium]", "note": "Ru(EtCp)₂ → C₁₄H₁₇Ru* + H*, by C–H scission.", "r²SCAN+rVV10": -1.12, "rev-vdW-DF2": -0.8, "optB88-vdW": -0.89}, {"member": "Ru(tmm)(CO)₃ [tricarbonyl(trimethylenemethane)ruthenium]", "note": "Ru(tmm)(CO)₃ → its products* (Ru–C parted). It's taken to have no barrier, which DFT didn't test."}], "agreement": {"margin": 0.1, "all methods": {"on_each_member's_sign": {"agree": 2, "disagree": 0}, "on_each_pair's_order": {"agree": 1, "disagree": 0}}, "rev-vdW-DF2 against r²SCAN+rVV10": {"on_each_member's_sign": {"agree": 2, "disagree": 0}, "on_each_pair's_order": {"agree": 1, "disagree": 0}, "mean_difference": 0.39, "mean_absolute_difference_as_percent_of_the_mean_size": 19.9, "mean_absolute_difference_in_changes_between_members_as_percent_of_their_mean_size": 8.4}, "optB88-vdW against r²SCAN+rVV10": {"on_each_member's_sign": {"agree": 2, "disagree": 0}, "on_each_pair's_order": {"agree": 1, "disagree": 0}, "mean_difference": 0.33, "mean_absolute_difference_as_percent_of_the_mean_size": 16.9, "mean_absolute_difference_in_changes_between_members_as_percent_of_their_mean_size": 12.0}}}]}